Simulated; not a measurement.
{"material": "P-3m1 HfS₂(0001) on R-3m CdCN₂(11-20)", "family": "junctions of semiconductors and insulators", "design": {"substrate": "CdCN2", "film": "HfS2", "fit": 1}, "method": "One abrupt interface between two stoichiometric slabs in vacuum, at 0 K, with the film strained to the substrate. Indices are on the axes of each space group's standard setting. Each crystal was relaxed beforehand in r²SCAN+rVV10 in VASP. The learned potential PET-MAD ranked its faces and endings, and with D3 chose the arrangement, and but for magnetic metals and some other magnets set the film's thinning and inner displacements and each slab's far face, which DFT holds as they are. r²SCAN+rVV10 in our DFT code (PAW, 480 eV, dipole correction) relaxed up to 6 Å on each side of the interface, and the same atoms of each slab alone, for up to three pairs of endings. The values are those of the pair with the highest work of separation less the cost of its two cuts, which is the potential's less what the bare slabs gain in DFT. Band edges are those of the unstrained bulk crystals in HSE06, plus any spin–orbit shift from r²SCAN in VASP, lined up by the atoms' potentials in each slab's middle, and followed to the interface along any field there.", "check_against_measurements": {"summary": "The valence offsets were compared with published measurements on 103 pairs, whatever face was measured, and the conduction offsets on 40, many of them derived from measured gaps. They were 0.91 and 0.93 eV off (root mean square). Half of the valence offsets were within 0.38 eV, but 19 missed by over 1 eV, and the worst by 3.9 eV. Sorted afterwards, those with a face that is said to be made neutral by a partly filled plane, or with a warning of a field, did no better than predicting no change, and those with a gap of over 6 eV were about 1.2 eV off. The work and the dipole are unchecked. About a fifth of the library was added after this comparison: most of its magnets, ordered alloys and semimetals, every crystal of over 24 atoms, and those with Pr, Nd or a noble gas.", "properties": {"valence offset": {"bar": "missed, with a mean error in a change of 0.92 eV, against a bar of 0.35 and 1.76 for predicting no change", "least_change_taken_as_resolved": "0.95 eV"}, "conduction offset": {"bar": "missed, with a mean error in a change of 0.70 eV, against a bar of 0.35 and 1.42 for predicting no change", "least_change_taken_as_resolved": "0.95 eV"}}}, "known_limit": "Our DFT code often warns that a k-mesh, which is shifted off Γ, lacks the crystal's symmetry. For 107 bulk crystals with that warning, the HSE06 gaps were within 0.1 eV of VASP's. Its effect on the slabs is untested.", "warnings": ["Nothing tests how far the two crystals would react in time, or whether this interface could be grown. Other faces, endings or oxygen contents can give very different values."], "substrate": {"formula": "CdCN2", "space_group": "R-3m", "lattice_lengths_A": [3.533, 3.533, 14.586], "face": "(11-20)", "cells_in_the_ending": 1, "outer_planes_before_relaxing": "CdCN₂, CdCN₂ at 1.8 Å", "on_the_relaxed_bare_face": "each element's outermost atom lies at a depth of 0.0 Å for C, 0.0 Å for N and 0.1 Å for Cd", "hse06_gap_eV": 3.6, "r2scan_rvv10_gap_without_spin_orbit_coupling_eV": 2.73, "spin_orbit_coupling_included": true, "bare_ionisation_energy_eV": 5.53, "bare_electron_affinity_eV": 1.93}, "film": {"formula": "HfS2", "space_group": "P-3m1", "lattice_lengths_A": [3.63, 3.63, 5.885], "face": "(0001)", "cells_in_the_ending": 1, "outer_planes_before_relaxing": "S, Hf at 1.4 Å, S at 2.9 Å", "on_the_relaxed_bare_face": "each element's outermost atom lies at a depth of 0.0 Å for S and 1.5 Å for Hf", "note": "The lattice lengths are the unstrained crystal's, and the bare levels the strained film's.", "hse06_gap_eV": 1.85, "r2scan_rvv10_gap_without_spin_orbit_coupling_eV": 1.33, "spin_orbit_coupling_included": true, "bare_ionisation_energy_eV": 6.78, "bare_electron_affinity_eV": 4.94}, "fit": "8 cells of HfS₂(0001) on 3 of CdCN₂(11-20), with [1-100] along [1-100], in 89.3 Å² and 228 atoms; the film is strained by +0.5% and −2.7% in the plane and +1.0% along its normal", "values": {"valence_offset_eV": -0.98, "conduction_offset_eV": -2.73, "work_of_separation_J_per_m2": 0.35, "shortest_distance_across_A": 2.79, "interface_dipole_eV": 0.27, "alignment": "staggered (type II), with the lower conduction edge in HfS₂ and the higher valence edge in CdCN₂"}, "standard_errors": {}, "definitions": {"valence_offset_eV": "The film's valence edge less the substrate's.", "conduction_offset_eV": "The film's conduction edge less the substrate's.", "work_of_separation_J_per_m2": "The energy to part the interface into two relaxed slabs, with the film still strained.", "shortest_distance_across_A": "The shortest distance between an atom of the substrate and one of the film.", "interface_dipole_eV": "How far joining raises the film's levels against the substrate's, from where a common vacuum level puts them."}, "search": ["the learned potential PET-MAD, with D3's dispersion, relaxed 32 placings, and has a work of separation of 0.47 J/m² for this one", "CdCN₂ ends, before relaxing and in one cell of its face, in CdCN₂, CdCN₂ at 1.8 Å", "HfS₂ ends, before relaxing and in one cell of its face, in S, Hf at 1.4 Å, S at 2.9 Å"], "other_endings": [], "bonding": "shortest distance across 2.79 Å (S–Cd, the film's atom first); contacts within 1.17 times their covalent radii and 0.7 Å of both atoms' shortest: S–Cd 1.1 per nm² at 2.79 Å", "structure": {"cell_A": [[-2.367, 5.643, 0.0], [-13.451, -5.643, 0.0], [0.0, 0.0, 56.0]], "symbols": "Cd C N N Cd C N N Cd C N N Cd C N N Cd C N N Cd C N N Cd C N N Cd C N N Cd C N N Cd C N N Cd C N N Cd C N N Cd C N N Cd C N N Cd C N N Cd C N N Cd C N N Cd C N N Cd C N N Cd C N N Cd C N N Cd C N N Cd C N N Cd C N N Cd C N N Cd C N N Cd C N N Cd C N N Cd C N N Cd C N N Cd C N N Cd C N N Cd C N N S Hf S S Hf S S Hf S S Hf S S Hf S S Hf S S Hf S S Hf S S Hf S S Hf S S Hf S S Hf S S Hf S S Hf S S Hf S S Hf S S Hf S S Hf S S Hf S S Hf S S Hf S S Hf S S Hf S S Hf S S Hf S S Hf S S Hf S S Hf S S Hf S S Hf S S Hf S S Hf S", "substrate_atoms": 132, "positions_from_the_learned_potential_A": [[-5.27, -0.0, 7.74], [-9.09, 2.82, 7.53], [-5.71, -2.13, 7.54], [-10.1, 2.12, 7.54], [-6.45, 2.82, 9.16], [-7.9, 0.0, 9.34], [-6.82, 0.57, 9.35], [-8.98, -0.57, 9.36], [-5.27, 0.0, 11.09], [-6.73, -2.82, 11.03], [-5.6, -2.33, 11.03], [-10.22, 2.33, 11.03], [-6.46, 2.82, 12.8], [-7.91, 0.0, 12.8], [-6.77, 0.48, 12.8], [-9.04, -0.48, 12.8], [-5.27, 0.0, 14.57], [-6.73, -2.82, 14.57], [-5.59, -2.35, 14.57], [-7.86, -3.3, 14.57], [-6.46, 2.82, 16.33], [-7.91, 0.0, 16.33], [-6.77, 0.48, 16.33], [-9.04, -0.48, 16.33], [-5.27, 0.0, 18.1], [-6.73, -2.82, 18.1], [-5.59, -2.35, 18.1], [-10.23, 2.35, 18.1], [-6.46, 2.82, 19.87], [-7.91, 0.0, 19.87], [-6.77, 0.48, 19.87], [-9.04, -0.48, 19.87], [-5.27, -0.01, 21.64], [-9.09, 2.82, 21.59], [-5.6, -2.34, 21.61], [-10.22, 2.34, 21.59], [-6.45, 2.8, 23.46], [-7.9, -0.01, 23.35], [-6.79, 0.5, 23.37], [-9.01, -0.53, 23.33], [-10.54, -0.0, 25.04], [-9.08, 2.81, 24.99], [-5.68, -2.18, 25.02], [-10.11, 2.16, 24.95], [-15.81, -0.0, 7.74], [-3.82, 2.82, 7.53], [-2.8, 3.51, 7.54], [-4.83, 2.12, 7.54], [-14.63, -2.82, 9.16], [-2.63, 0.0, 9.34], [-1.55, 0.57, 9.35], [-3.71, -0.57, 9.36], [-15.82, 0.0, 11.09], [-3.82, 2.82, 11.03], [-2.69, 3.31, 11.03], [-4.95, 2.33, 11.03], [-1.18, 2.82, 12.8], [-2.64, 0.0, 12.8], [-1.5, 0.48, 12.8], [-3.77, -0.48, 12.8], [-0.0, 0.0, 14.57], [-3.82, 2.82, 14.57], [-2.69, 3.3, 14.57], [-4.95, 2.35, 14.57], [-1.18, 2.82, 16.33], [-2.64, 0.0, 16.33], [-1.5, 0.48, 16.33], [-3.77, -0.48, 16.33], [-0.0, 0.0, 18.1], [-3.82, 2.82, 18.1], [-2.69, 3.3, 18.1], [-4.95, 2.35, 18.1], [-1.18, 2.82, 19.87], [-2.64, 0.0, 19.87], [-1.5, 0.48, 19.87], [-3.77, -0.48, 19.87], [-13.45, -5.64, 21.63], [-3.82, 2.82, 21.59], [-2.7, 3.31, 21.6], [-4.95, 2.33, 21.6], [-14.64, -2.8, 23.45], [-2.64, -0.0, 23.34], [-1.54, 0.54, 23.34], [-3.73, -0.54, 23.34], [-5.24, -0.02, 25.1], [-3.82, 2.82, 24.98], [-2.8, 3.5, 24.97], [-4.84, 2.13, 24.99], [-10.54, -0.0, 7.74], [-11.99, -2.82, 7.53], [-10.98, -2.13, 7.54], [-13.01, -3.52, 7.54], [-9.36, -2.82, 9.16], [-13.17, 0.0, 9.34], [-12.09, 0.57, 9.35], [-14.26, -0.57, 9.36], [-10.54, 0.0, 11.09], [-12.0, -2.82, 11.03], [-10.87, -2.33, 11.03], [-13.12, -3.31, 11.03], [-9.36, -2.82, 12.8], [-13.18, 0.0, 12.8], [-12.05, 0.48, 12.8], [-14.32, -0.48, 12.8], [-10.55, 0.0, 14.57], [-12.0, -2.82, 14.57], [-10.86, -2.35, 14.57], [-13.13, -3.3, 14.57], [-9.36, -2.82, 16.33], [-13.18, 0.0, 16.33], [-12.05, 0.48, 16.33], [-14.32, -0.48, 16.33], [-10.55, 0.0, 18.1], [-12.0, -2.82, 18.1], [-10.86, -2.35, 18.1], [-13.13, -3.3, 18.1], [-9.36, -2.82, 19.87], [-13.18, 0.0, 19.87], [-12.05, 0.48, 19.87], [-14.32, -0.48, 19.87], [-10.54, 0.0, 21.62], [-12.0, -2.82, 21.59], [-10.87, -2.34, 21.59], [-13.13, -3.3, 21.6], [-9.36, -2.82, 23.44], [-13.19, 0.01, 23.35], [-12.08, 0.52, 23.33], [-14.3, -0.51, 23.36], [-0.03, 0.02, 25.09], [-12.0, -2.82, 24.98], [-10.97, -2.16, 24.96], [-13.04, -3.47, 24.99], [-8.31, -0.41, 48.47], [-6.24, -0.63, 47.02], [-7.04, 1.27, 45.56], [-8.33, -0.35, 42.56], [-6.26, -0.58, 41.1], [-7.06, 1.32, 39.64], [-8.33, -0.35, 36.61], [-6.26, -0.58, 35.16], [-7.06, 1.32, 33.7], [-8.37, -0.28, 30.71], [-6.3, -0.51, 29.28], [-7.08, 1.37, 27.76], [-11.67, -1.82, 48.47], [-9.61, -2.04, 47.02], [-10.4, -0.14, 45.56], [-11.69, -1.76, 42.56], [-9.62, -1.99, 41.1], [-10.42, -0.09, 39.64], [-11.69, -1.76, 36.61], [-9.62, -1.99, 35.16], [-10.42, -0.09, 33.7], [-11.72, -1.72, 30.7], [-9.64, -1.95, 29.28], [-10.44, -0.04, 27.79], [-11.18, 1.71, 48.47], [-9.11, 1.48, 47.02], [-7.54, -2.26, 45.56], [-11.2, 1.76, 42.56], [-9.12, 1.54, 41.1], [-7.55, -2.21, 39.64], [-11.2, 1.76, 36.61], [-9.12, 1.54, 35.16], [-7.55, -2.21, 33.7], [-11.2, 1.8, 30.71], [-9.14, 1.62, 29.25], [-7.59, -2.13, 27.82], [-1.59, 2.42, 48.47], [-12.97, -3.45, 47.02], [-13.77, -1.55, 45.56], [-1.61, 2.47, 42.56], [-12.98, -3.4, 41.1], [-13.78, -1.5, 39.64], [-1.61, 2.47, 36.61], [-12.98, -3.4, 35.16], [-13.78, -1.5, 33.7], [-1.59, 2.5, 30.71], [-12.99, -3.34, 29.23], [-13.82, -1.44, 27.78], [-14.54, 0.3, 48.47], [-12.47, 0.07, 47.02], [-10.9, -3.67, 45.56], [-14.56, 0.35, 42.56], [-12.49, 0.13, 41.1], [-10.92, -3.62, 39.64], [-14.56, 0.35, 36.61], [-12.49, 0.13, 35.16], [-10.92, -3.62, 33.7], [-14.59, 0.42, 30.72], [-12.54, 0.18, 29.27], [-10.92, -3.57, 27.81], [-4.95, 1.01, 48.47], [-2.88, 0.78, 47.02], [-3.68, 2.68, 45.56], [-4.97, 1.06, 42.56], [-2.9, 0.84, 41.1], [-3.69, 2.73, 39.64], [-4.97, 1.06, 36.61], [-2.9, 0.84, 35.16], [-3.69, 2.73, 33.7], [-5.0, 1.12, 30.71], [-2.93, 0.9, 29.28], [-3.7, 2.79, 27.86], [-4.45, 4.53, 48.47], [-2.38, 4.31, 47.02], [-0.81, 0.56, 45.56], [-4.47, 4.59, 42.56], [-2.4, 4.36, 41.1], [-0.83, 0.61, 39.64], [-4.47, 4.59, 36.61], [-2.4, 4.36, 35.16], [-0.83, 0.61, 33.7], [-4.51, 4.63, 30.72], [-2.42, 4.4, 29.31], [-0.85, 0.64, 27.78], [-7.81, 3.12, 48.47], [-5.75, 2.89, 47.02], [-4.18, -0.85, 45.56], [-7.83, 3.17, 42.56], [-5.76, 2.95, 41.1], [-4.19, -0.8, 39.64], [-7.83, 3.17, 36.61], [-5.76, 2.95, 35.16], [-4.19, -0.8, 33.7], [-7.84, 3.23, 30.7], [-5.78, 3.01, 29.24], [-4.22, -0.72, 27.77]], "relaxed_positions_A": [[-5.27, -0.0, 7.74], [-9.09, 2.82, 7.53], [-5.71, -2.13, 7.54], [-10.1, 2.12, 7.54], [-6.45, 2.82, 9.16], [-7.9, 0.0, 9.34], [-6.82, 0.57, 9.35], [-8.98, -0.57, 9.36], [-5.27, 0.0, 11.09], [-6.73, -2.82, 11.03], [-5.6, -2.33, 11.03], [-10.22, 2.33, 11.03], [-6.46, 2.82, 12.8], [-7.91, 0.0, 12.8], [-6.77, 0.48, 12.8], [-9.04, -0.48, 12.8], [-5.27, 0.0, 14.57], [-6.73, -2.82, 14.57], [-5.59, -2.35, 14.57], [-7.86, -3.3, 14.57], [-6.46, 2.82, 16.33], [-7.91, 0.0, 16.33], [-6.77, 0.48, 16.33], [-9.04, -0.48, 16.33], [-5.27, 0.0, 18.1], [-6.73, -2.82, 18.1], [-5.59, -2.35, 18.1], [-10.23, 2.35, 18.1], [-6.46, 2.82, 19.87], [-7.91, 0.0, 19.87], [-6.77, 0.48, 19.87], [-9.04, -0.48, 19.87], [-5.27, -0.01, 21.61], [-9.09, 2.82, 21.6], [-5.59, -2.35, 21.61], [-10.22, 2.34, 21.6], [-6.45, 2.8, 23.44], [-7.9, -0.01, 23.35], [-6.78, 0.49, 23.37], [-9.02, -0.51, 23.35], [-10.54, 0.0, 25.02], [-9.08, 2.81, 25.0], [-5.67, -2.17, 25.03], [-10.11, 2.16, 24.96], [-15.81, -0.0, 7.74], [-3.82, 2.82, 7.53], [-2.8, 3.51, 7.54], [-4.83, 2.12, 7.54], [-14.63, -2.82, 9.16], [-2.63, 0.0, 9.34], [-1.55, 0.57, 9.35], [-3.71, -0.57, 9.36], [-15.82, 0.0, 11.09], [-3.82, 2.82, 11.03], [-2.69, 3.31, 11.03], [-4.95, 2.33, 11.03], [-1.18, 2.82, 12.8], [-2.64, 0.0, 12.8], [-1.5, 0.48, 12.8], [-3.77, -0.48, 12.8], [0.0, 0.0, 14.57], [-3.82, 2.82, 14.57], [-2.69, 3.3, 14.57], [-4.95, 2.35, 14.57], [-1.18, 2.82, 16.33], [-2.64, 0.0, 16.33], [-1.5, 0.48, 16.33], [-3.77, -0.48, 16.33], [0.0, 0.0, 18.1], [-3.82, 2.82, 18.1], [-2.69, 3.3, 18.1], [-4.95, 2.35, 18.1], [-1.18, 2.82, 19.87], [-2.64, 0.0, 19.87], [-1.5, 0.48, 19.87], [-3.77, -0.48, 19.87], [-13.45, -5.64, 21.61], [-3.82, 2.82, 21.6], [-2.69, 3.31, 21.6], [-4.95, 2.33, 21.61], [-14.64, -2.81, 23.43], [-2.64, -0.0, 23.34], [-1.53, 0.53, 23.34], [-3.74, -0.53, 23.34], [-5.24, -0.02, 25.06], [-3.82, 2.82, 24.99], [-2.8, 3.51, 24.98], [-4.84, 2.13, 24.99], [-10.54, -0.0, 7.74], [-11.99, -2.82, 7.53], [-10.98, -2.13, 7.54], [-13.01, -3.52, 7.54], [-9.36, -2.82, 9.16], [-13.17, 0.0, 9.34], [-12.09, 0.57, 9.35], [-14.26, -0.57, 9.36], [-10.54, 0.0, 11.09], [-12.0, -2.82, 11.03], [-10.87, -2.33, 11.03], [-13.12, -3.31, 11.03], [-9.36, -2.82, 12.8], [-13.18, 0.0, 12.8], [-12.05, 0.48, 12.8], [-14.32, -0.48, 12.8], [-10.55, 0.0, 14.57], [-12.0, -2.82, 14.57], [-10.86, -2.35, 14.57], [-13.13, -3.3, 14.57], [-9.36, -2.82, 16.33], [-13.18, 0.0, 16.33], [-12.05, 0.48, 16.33], [-14.32, -0.48, 16.33], [-10.55, 0.0, 18.1], [-12.0, -2.82, 18.1], [-10.86, -2.35, 18.1], [-13.13, -3.3, 18.1], [-9.36, -2.82, 19.87], [-13.18, 0.0, 19.87], [-12.05, 0.48, 19.87], [-14.32, -0.48, 19.87], [-10.54, 0.0, 21.61], [-12.0, -2.82, 21.6], [-10.87, -2.34, 21.6], [-13.13, -3.3, 21.61], [-9.36, -2.82, 23.42], [-13.19, 0.0, 23.35], [-12.07, 0.51, 23.35], [-14.3, -0.5, 23.36], [-0.03, 0.02, 25.04], [-12.01, -2.82, 25.0], [-10.98, -2.16, 24.98], [-13.04, -3.48, 25.01], [-8.31, -0.41, 48.5], [-6.24, -0.63, 47.05], [-7.04, 1.27, 45.59], [-8.33, -0.35, 42.59], [-6.26, -0.58, 41.13], [-7.06, 1.32, 39.67], [-8.33, -0.35, 36.64], [-6.26, -0.58, 35.19], [-7.06, 1.32, 33.73], [-8.36, -0.28, 30.74], [-6.3, -0.51, 29.28], [-7.08, 1.38, 27.79], [-11.67, -1.82, 48.5], [-9.6, -2.04, 47.05], [-10.4, -0.14, 45.59], [-11.69, -1.76, 42.59], [-9.62, -1.99, 41.13], [-10.42, -0.09, 39.67], [-11.69, -1.76, 36.64], [-9.62, -1.99, 35.19], [-10.42, -0.09, 33.73], [-11.72, -1.72, 30.73], [-9.64, -1.94, 29.3], [-10.44, -0.04, 27.82], [-11.18, 1.71, 48.5], [-9.11, 1.48, 47.05], [-7.54, -2.26, 45.59], [-11.2, 1.76, 42.59], [-9.12, 1.54, 41.13], [-7.55, -2.21, 39.67], [-11.2, 1.76, 36.64], [-9.12, 1.54, 35.19], [-7.55, -2.21, 33.73], [-11.21, 1.8, 30.73], [-9.14, 1.62, 29.27], [-7.59, -2.14, 27.84], [-1.58, 2.41, 48.5], [-12.97, -3.46, 47.05], [-13.76, -1.55, 45.59], [-1.61, 2.47, 42.59], [-12.98, -3.4, 41.13], [-13.78, -1.5, 39.67], [-1.61, 2.47, 36.64], [-12.98, -3.4, 35.19], [-13.78, -1.5, 33.73], [-1.59, 2.51, 30.74], [-12.99, -3.33, 29.23], [-13.82, -1.43, 27.81], [-14.54, 0.3, 48.5], [-12.47, 0.07, 47.05], [-10.9, -3.67, 45.59], [-14.56, 0.35, 42.59], [-12.49, 0.13, 41.13], [-10.92, -3.62, 39.67], [-14.56, 0.35, 36.64], [-12.49, 0.13, 35.19], [-10.92, -3.62, 33.73], [-14.59, 0.42, 30.74], [-12.53, 0.19, 29.29], [-10.92, -3.57, 27.82], [-4.95, 1.0, 48.5], [-2.88, 0.78, 47.05], [-3.68, 2.68, 45.59], [-4.97, 1.06, 42.59], [-2.9, 0.83, 41.13], [-3.69, 2.73, 39.67], [-4.97, 1.06, 36.64], [-2.9, 0.83, 35.19], [-3.69, 2.73, 33.73], [-5.01, 1.11, 30.74], [-2.93, 0.9, 29.31], [-3.7, 2.79, 27.89], [-4.45, 4.53, 48.5], [-2.38, 4.3, 47.05], [-0.81, 0.56, 45.59], [-4.47, 4.58, 42.59], [-2.4, 4.36, 41.13], [-0.83, 0.61, 39.67], [-4.47, 4.58, 36.64], [-2.4, 4.36, 35.19], [-0.83, 0.61, 33.73], [-4.5, 4.63, 30.75], [-2.42, 4.41, 29.32], [-0.86, 0.64, 27.81], [-7.81, 3.12, 48.5], [-5.74, 2.89, 47.05], [-4.17, -0.85, 45.59], [-7.83, 3.17, 42.59], [-5.76, 2.95, 41.13], [-4.19, -0.8, 39.67], [-7.83, 3.17, 36.64], [-5.76, 2.95, 35.19], [-4.19, -0.8, 33.73], [-7.84, 3.24, 30.72], [-5.78, 3.01, 29.26], [-4.21, -0.72, 27.8]], "largest_force_eV_per_A": 0.032}, "run_times": ["structure search with the learned potential PET-MAD and D3 (228 atoms): 438 s on 16 vCPUs (Intel Xeon).", "r²SCAN+rVV10 potentials and edges of a bulk crystal in our DFT code, 2 runs (3 to 4 atoms): 4 to 5 s each on 16 vCPUs (AMD EPYC).", "HSE06 band edges of a bulk crystal in our DFT code, 2 runs (3 to 4 atoms): 6 to 8 s each on 16 vCPUs (AMD EPYC).", "r²SCAN+rVV10 relaxation of a slab in our DFT code, 3 runs (96 to 228 atoms): 100 to 769 s each on 16 vCPUs (AMD EPYC, Intel Xeon).", "r²SCAN+rVV10 single point of a slab in our DFT code, 3 runs (96 to 228 atoms): 89 to 444 s each on 16 vCPUs (AMD EPYC)."]}